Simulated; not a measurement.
{"series": "Grain boundaries in IrAl (CsCl type): the misorientation of the (113) twin, on other planes through [1-10]", "what_changes": "the plane's inclination to (113)", "about": "These values are gathered from the members' own records, and the series may have further members that aren't given here. A pair of members is compared in the methods that have both. The methods disagree on it if two put it in opposite orders, each by more than any stated margin, and it's otherwise too close to tell if one is within that margin. Signs are counted likewise. A percentage is null where the mean size is within the margin. Agreement between methods doesn't show that they're right.", "quantities": [{"quantity": "the boundary's energy, in J/m²", "methods_and_checks": ["DFT at 0 K in the DFT code, on the lowest form that a search with potentials found, but for any that was set aside. r²SCAN relaxed it, and PBEsol and RPBE are single points, scaled to their own bulk volumes. The boundary has the crystal's own composition. The parted faces keep the boundary's repeat, with no larger reconstruction, and may keep part of the boundary. A larger repeat or a further search may find a weaker cut. Our energies of conducting compounds' boundaries have no lab check, as we found no usable measurement."], "members": [{"member": "0.0°, Σ11 (113)[1-10] symmetric tilt boundary", "r²SCAN": 1.444, "PBEsol": 1.403, "RPBE": 1.235}, {"member": "54.7°, Σ11 (441)/(-2-25)[1-10] asymmetric tilt boundary", "r²SCAN": 1.509, "PBEsol": 1.443, "RPBE": 1.258}, {"member": "90.0°, Σ11 (332)[1-10] symmetric tilt boundary", "r²SCAN": 1.364, "PBEsol": 1.272, "RPBE": 1.108}], "agreement": {"margin": 0.02, "all methods": {"on_each_member's_sign": {"agree": 3, "disagree": 0}, "on_each_pair's_order": {"agree": 3, "disagree": 0}}, "PBEsol against r²SCAN": {"on_each_member's_sign": {"agree": 3, "disagree": 0}, "on_each_pair's_order": {"agree": 3, "disagree": 0}, "mean_difference": -0.0663, "mean_absolute_difference_as_percent_of_the_mean_size": 4.6, "mean_absolute_difference_in_changes_between_members_as_percent_of_their_mean_size": 35.2}, "RPBE against r²SCAN": {"on_each_member's_sign": {"agree": 3, "disagree": 0}, "on_each_pair's_order": {"agree": 3, "disagree": 0}, "mean_difference": -0.239, "mean_absolute_difference_as_percent_of_the_mean_size": 16.6, "mean_absolute_difference_in_changes_between_members_as_percent_of_their_mean_size": 32.4}}}, {"quantity": "the work of separation, in J/m²", "methods_and_checks": ["DFT at 0 K in the DFT code, on the lowest form that a search with potentials found, but for any that was set aside. r²SCAN relaxed it, and PBEsol and RPBE are single points, scaled to their own bulk volumes. The boundary has the crystal's own composition. The parted faces keep the boundary's repeat, with no larger reconstruction, and may keep part of the boundary. A larger repeat or a further search may find a weaker cut. Our energies of conducting compounds' boundaries have no lab check, as we found no usable measurement."], "members": [{"member": "0.0°, Σ11 (113)[1-10] symmetric tilt boundary", "r²SCAN": 3.75, "PBEsol": 3.96, "RPBE": 3.1}, {"member": "54.7°, Σ11 (441)/(-2-25)[1-10] asymmetric tilt boundary", "r²SCAN": 3.29, "PBEsol": 3.49, "RPBE": 2.71}, {"member": "90.0°, Σ11 (332)[1-10] symmetric tilt boundary", "r²SCAN": 3.49, "PBEsol": 3.73, "RPBE": 2.91}], "agreement": {"margin": 0.04, "all methods": {"on_each_member's_sign": {"agree": 3, "disagree": 0}, "on_each_pair's_order": {"agree": 3, "disagree": 0}}, "PBEsol against r²SCAN": {"on_each_member's_sign": {"agree": 3, "disagree": 0}, "on_each_pair's_order": {"agree": 3, "disagree": 0}, "mean_difference": 0.217, "mean_absolute_difference_as_percent_of_the_mean_size": 6.2, "mean_absolute_difference_in_changes_between_members_as_percent_of_their_mean_size": 8.7}, "RPBE against r²SCAN": {"on_each_member's_sign": {"agree": 3, "disagree": 0}, "on_each_pair's_order": {"agree": 3, "disagree": 0}, "mean_difference": -0.603, "mean_absolute_difference_as_percent_of_the_mean_size": 17.2, "mean_absolute_difference_in_changes_between_members_as_percent_of_their_mean_size": 15.2}}}, {"quantity": "the excess volume, in Å³/Å²", "methods_and_checks": ["DFT at 0 K in the DFT code, on the lowest form that a search with potentials found, but for any that was set aside. r²SCAN relaxed it, and PBEsol and RPBE are single points, scaled to their own bulk volumes. The boundary has the crystal's own composition. The parted faces keep the boundary's repeat, with no larger reconstruction, and may keep part of the boundary. A larger repeat or a further search may find a weaker cut. Our energies of conducting compounds' boundaries have no lab check, as we found no usable measurement."], "members": [{"member": "0.0°, Σ11 (113)[1-10] symmetric tilt boundary", "r²SCAN": 0.5}, {"member": "54.7°, Σ11 (441)/(-2-25)[1-10] asymmetric tilt boundary", "r²SCAN": 0.6}, {"member": "90.0°, Σ11 (332)[1-10] symmetric tilt boundary", "r²SCAN": 0.6}]}]}